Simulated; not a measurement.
{"title": "Diffusion of In through hexagonal NbN, as an interstitial", "series": ["Guests in hexagonal NbN, between the sites", "In in conducting nitrides, between the sites"], "method": "Plane-wave PAW DFT in our DFT code, in a neutral periodic cell of the ideal crystal, of fixed size, at 0 K, with no zero-point energy or spin–orbit coupling. The learned potential PET-OMat-S 1.0 proposed starting structures, and gives none of the values. r²SCAN relaxed them with quicker settings: a 2×2×2 k-mesh, a smearing of 0.2 eV, coarser grids, larger cores for a host's late metals, and plane waves that fade out around 390 eV. r²SCAN's energies are single points at those structures, on a 6×6×6 mesh (interpolated from a coarser one) with that cutoff at 510 eV and a search for lower electronic and magnetic states, and are extrapolated from a smearing of 0.1 eV to none. PBEsol, RPBE and optB86b-vdW gave single points on the coarse mesh, with spin only where r²SCAN has moments and with those structures stretched to each one's own lattice, and take r²SCAN's correction for the mesh.", "search": "The potential found 29 forms and tried 186 paths between them. r²SCAN then made 36 relaxations, screened the saddles that could matter by single points, and made 24 climbing-image elastic bands, from bent starts. No saddle's vibrations were calculated. The search lets the guest push out a host atom that stays near, but adds no other defect to the ideal crystal. This is diffusion through the perfect lattice, while in a real film grain boundaries are often much faster.", "definitions": "The migration barrier is the highest saddle of the lowest path found on which the guest can travel without end, over the defect's lowest form. The highest saddle over the guest's own element is the solution energy plus the barrier. The guest comes from body-centred tetragonal In. A relaxation volume is by how much the defect would swell the crystal at a fixed shape (which the bulk modulus also assumes), and directions are on the conventional cell's three axes.", "known_errors": "Interstitials' barriers in compounds haven't been checked against measurements. In tests, a final mesh 1.6 times as dense moved 9 barriers by 0.01 eV on average (0.4% of their size, and 0.03 eV at most), and 21 vacancies' formation energies by 0.03 eV on average (1.4% of their size, and 0.13 eV at most). Cells of twice the size moved 14 barriers by 0.09 eV on average (3.0% of their size, and 0.39 eV at most), and 12 vacancies' formation energies by 0.07 eV on average (2.3% of their size, and 0.29 eV at most). VASP in our DFT code's place moved 7 barriers by 0.01 eV on average (0.3% of their size, and 0.02 eV at most), and 4 vacancies' formation energies by 0.01 eV on average (0.3% of their size, and 0.02 eV at most). The search can miss a lower path or form. Of 53 routes that a test searched again, twice as hard and with other potentials, 4 ended with a saddle or a resting form over 0.1 eV lower, and 2 with one that much higher, by up to 23% of the barrier. ", "host": {"name": "hexagonal NbN", "structure": "WC type", "space_group": "P-6m2 (187)", "r²SCAN lattice constants, Å": [2.953, 2.953, 2.876], "r²SCAN bulk modulus, GPa": 332, "supercell": "128 sites, at least 11.5 Å from their images", "formation energy, eV per atom": {"r²SCAN": -1.33, "PBEsol": -1.33, "RPBE": -0.95, "optB86b-vdW": -1.34}, "r²SCAN mean Bader charges, e": {"Nb": 1.59, "N": -1.59}, "r²SCAN chemical potentials, in eV from the pure elements'": {"Nb-rich": {"Nb": 0.0, "N": -2.66}, "N-rich": {"Nb": -2.66, "N": 0.0}}}, "values": {"migration barrier, eV": {"r²SCAN": 2.89, "PBEsol": 2.76, "RPBE": 2.83, "optB86b-vdW": 2.71}, "solution energy, eV": {"r²SCAN": 14.06, "PBEsol": 14.01, "RPBE": 13.5, "optB86b-vdW": 13.93}, "highest saddle over the guest's own element, eV": {"r²SCAN": 16.95, "PBEsol": 16.77, "RPBE": 16.33, "optB86b-vdW": 16.64}, "directions": "That barrier is for travel in all three dimensions.", "agreement": "r²SCAN, PBEsol, RPBE and optB86b-vdW put the migration barrier from 2.71 to 2.89 eV, a spread of 6% of r²SCAN's value."}, "rates": {"about": "Each is log₁₀ of a rate in s⁻¹, as ν exp(−E/kT) with that functional's energy. ν is 2.7 THz, the frequency in a sine-shaped well of the limiting hop's r²SCAN height, length and mass. That leaves out the entropy and the number of equivalent hops, which can add two or more decades, and an error of 0.1 eV is 0.75 decades at 400 °C.", "one interstitial's passages over the highest saddle": {"100 °C": {"r²SCAN": -26.6, "PBEsol": -24.8, "RPBE": -25.8, "optB86b-vdW": -24.2}, "400 °C": {"r²SCAN": -9.2, "PBEsol": -8.2, "RPBE": -8.8, "optB86b-vdW": -7.9}, "800 °C": {"r²SCAN": -1.1, "PBEsol": -0.5, "RPBE": -0.9, "optB86b-vdW": -0.3}}}, "the lowest form, in r²SCAN": {"form": "The guest is on a site of Nb, 0.62 Å from its centre. Empty or shared site: Nb (3.5 Å from the guest). An atom of Nb (2.3 Å from the guest) lies off the sites, 2.03 Å from an atom of N. An atom of Nb (4.6 Å from the guest) lies off the sites, 1.93 Å from an atom of N.", "guest's nearest atoms' distances, Å": {"N": [2.12, 2.12, 2.15], "Nb": [2.31, 2.4]}, "guest's Bader charge, e": 0.67, "guest's Bader volume, Å³": 13.4, "guest's moment, μB": 0.0, "relaxation volume, Å³": 30.8, "atoms around the guest (x y z from it, Å)": "N 1.62 -0.97 0.97; N -0.03 1.89 0.97; N -1.65 -0.96 0.98; Nb -0.06 -0.03 -2.31; Nb -0.04 -0.03 2.40; N 1.70 -1.01 -2.09; N -0.02 1.98 -2.09; N -1.80 -1.04 -2.05; Nb 2.94 -0.02 -0.63; Nb 1.45 2.56 -0.63; Nb -1.50 2.56 -0.63; Nb 1.47 -2.58 -0.63; Nb -3.01 -0.03 -0.61; Nb -1.53 -2.59 -0.61; N 2.93 1.69 0.81"}, "the highest saddle, in r²SCAN": {"on a hop in which": "the guest moves 1.8 Å and an atom of Nb moves 1.75 Å", "guest's nearest atoms' distances, Å": {"N": [1.95, 2.09, 2.48], "Nb": [2.34, 2.38, 2.48]}, "guest's Bader charge, e": 0.76, "guest's Bader volume, Å³": 11.9, "guest's moment, μB": 0.0, "relaxation volume, Å³": 29.8, "atoms around the guest (x y z from it, Å)": "N -0.98 1.33 -1.02; N 0.70 -1.77 -0.88; Nb -1.28 -1.64 1.07; Nb 0.73 2.15 0.72; Nb 2.25 -0.77 0.69; N 2.12 1.02 -0.80; Nb -0.94 -0.76 -2.30; N -0.87 1.13 2.21; N 0.62 -1.61 2.15; N -2.38 -1.66 -0.84; Nb 0.60 1.90 -2.27; Nb -2.33 1.83 0.66; Nb 2.08 -0.74 -2.24; N 2.12 1.02 2.11"}, "path": {"about": "Energies here are r²SCAN's with the quicker settings, over form A, which is the lowest with the final ones. These hops can be repeated without end, and each round advances the guest by 2.95 Å along [0 1 0] on average.", "forms": {"A": {"energy, eV": 0.0, "form": "The guest is on a site of Nb, 0.62 Å from its centre. Empty or shared site: Nb (3.5 Å from the guest). An atom of Nb (2.3 Å from the guest) lies off the sites, 2.03 Å from an atom of N. An atom of Nb (4.6 Å from the guest) lies off the sites, 1.93 Å from an atom of N."}, "B": {"energy, eV": 1.92, "form": "The guest is on a site of Nb, 0.47 Å from its centre. Empty or shared site: N (2.7 Å from the guest). An atom of Nb (2.4 Å from the guest) lies off the sites, 1.84 Å from an atom of N. An atom of N (3.2 Å from the guest) lies off the sites, 1.84 Å from an atom of Nb."}, "C": {"energy, eV": 2.11, "form": "The guest lies off the sites, 1.7 Å from the nearest."}}, "hops": [{"from": "A", "to": "B", "in which": "an atom of Nb moves 1.43 Å", "top, eV": 2.42}, {"from": "B", "to": "C", "in which": "the guest moves 1.8 Å and an atom of Nb moves 1.75 Å", "top, eV": 2.89}, {"from": "C", "to": "B", "in which": "the guest moves 1.8 Å and an atom of Nb moves 1.75 Å", "top, eV": 2.89}, {"from": "B", "to": "A", "in which": "an atom of Nb moves 1.43 Å", "top, eV": 2.42}]}, "run_times": ["r²SCAN relaxation of the perfect supercell, in our DFT code (128 atoms): 78 s on 16 vCPUs (AMD EPYC).", "r²SCAN single points at the full cutoff, on the fine mesh with a search for lower electronic states, and on the coarse mesh, in our DFT code (128 atoms): 542 s on 16 vCPUs (AMD EPYC).", "single points in PBEsol, RPBE, optB86b-vdW, in our DFT code (128 atoms): 111 s on 8 vCPUs (AMD EPYC).", "relaxations of a reference crystal or molecule in each functional, in our DFT code, 8 runs (1 to 2 atoms): 7 to 19 s each on 8 vCPUs (AMD EPYC).", "a search for forms and paths with the learned potential PET-OMat-S 1.0, which only proposes structures, 2 runs (129 atoms): 2,649 to 3,675 s each on 8 vCPUs (AMD EPYC, Intel Xeon).", "a stretch of the search for the lowest path, which is many r²SCAN relaxations and elastic bands, in our DFT code (129 atoms): 895 s on one H100.", "r²SCAN single points at the full cutoff, on the fine mesh with a search for lower electronic states, and on the coarse mesh, in our DFT code, 4 runs (129 atoms): 33 to 47 s each on one H100.", "single points in PBEsol, RPBE, optB86b-vdW, in our DFT code (129 atoms): 25 s on one H100."]}